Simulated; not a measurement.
{"material": "I222 Ag₂BaSnSe₄(010) on F-43m InAs(111)A", "family": "junctions of semiconductors and insulators", "design": {"substrate": "InAs", "film": "Ag2BaSnSe4", "fit": 1}, "method": "One abrupt interface between two stoichiometric slabs in vacuum, at 0 K, with the film strained to the substrate. Indices are on the axes of each space group's standard setting. Each crystal was relaxed beforehand in r²SCAN+rVV10 in VASP. The learned potential PET-MAD ranked its faces and endings, and with D3 chose the arrangement, and but for magnetic metals and some other magnets set the film's thinning and inner displacements and each slab's far face, which DFT holds as they are. r²SCAN+rVV10 in our DFT code (PAW, 480 eV, dipole correction) relaxed up to 6 Å on each side of the interface, and the same atoms of each slab alone, for up to three pairs of endings. The values are those of the pair with the highest work of separation less the cost of its two cuts, which is the potential's less what the bare slabs gain in DFT. Band edges are those of the unstrained bulk crystals in HSE06, plus any spin–orbit shift from r²SCAN in VASP, lined up by the atoms' potentials in each slab's middle, and followed to the interface along any field there.", "check_against_measurements": {"summary": "The valence offsets were compared with published measurements on 103 pairs, whatever face was measured, and the conduction offsets on 40, many of them derived from measured gaps. They were 0.91 and 0.93 eV off (root mean square). Half of the valence offsets were within 0.38 eV, but 19 missed by over 1 eV, and the worst by 3.9 eV. Sorted afterwards, those with a face that is said to be made neutral by a partly filled plane, or with a warning of a field, did no better than predicting no change, and those with a gap of over 6 eV were about 1.2 eV off. The work and the dipole are unchecked. About a fifth of the library was added after this comparison: most of its magnets, ordered alloys and semimetals, every crystal of over 24 atoms, and those with Pr, Nd or a noble gas.", "properties": {"valence offset": {"bar": "missed, with a mean error in a change of 0.92 eV, against a bar of 0.35 and 1.76 for predicting no change", "least_change_taken_as_resolved": "0.95 eV"}, "conduction offset": {"bar": "missed, with a mean error in a change of 0.70 eV, against a bar of 0.35 and 1.42 for predicting no change", "least_change_taken_as_resolved": "0.95 eV"}}}, "known_limit": "Our DFT code often warns that a k-mesh, which is shifted off Γ, lacks the crystal's symmetry. For 107 bulk crystals with that warning, the HSE06 gaps were within 0.1 eV of VASP's. Its effect on the slabs is untested.", "warnings": ["Nothing tests how far the two crystals would react in time, or whether this interface could be grown. Other faces, endings or oxygen contents can give very different values."], "caution": "Some of these results are doubtful; see the notes after them.", "substrate": {"formula": "InAs", "space_group": "F-43m", "lattice_lengths_A": [6.088, 6.088, 6.088], "face": "(111)A", "cells_in_the_ending": 4, "outer_planes_before_relaxing": "As, In₄ at 2.6 Å", "on_the_relaxed_bare_face": "each element's outermost atom lies at a depth of 0.0 Å for As and 1.7 Å for In", "hse06_gap_eV": 0.29, "r2scan_rvv10_gap_without_spin_orbit_coupling_eV": 0.12, "spin_orbit_coupling_included": true, "bare_ionisation_energy_eV": 5.22, "bare_electron_affinity_eV": 4.93}, "film": {"formula": "Ag2BaSnSe4", "space_group": "I222", "lattice_lengths_A": [7.139, 7.479, 8.349], "face": "(010)", "cells_in_the_ending": 1, "outer_planes_before_relaxing": "Se₂, Ag₂BaSn at 1.5 Å, Se₂ at 3.0 Å", "on_the_relaxed_bare_face": "each element's outermost atom lies at a depth of 0.0 Å for Se, 1.3 Å for Sn, 1.5 Å for Ag and 1.6 Å for Ba", "note": "The lattice lengths are the unstrained crystal's, and the bare levels the strained film's.", "hse06_gap_eV": 0.87, "r2scan_rvv10_gap_without_spin_orbit_coupling_eV": 0.39, "spin_orbit_coupling_included": true, "bare_ionisation_energy_eV": 4.95, "bare_electron_affinity_eV": 4.08}, "fit": "2 cells of Ag₂BaSnSe₄(010) on 8 of InAs(111)A, with [001] along [10-1], in 128.4 Å² and 208 atoms; the film is strained by +4.4% and +3.1% in the plane and −4.4% along its normal", "values": {"valence_offset_eV": 0.73, "conduction_offset_eV": 1.31, "work_of_separation_J_per_m2": 0.84, "shortest_distance_across_A": 2.5, "interface_dipole_eV": 0.46, "alignment": "a broken gap (type III), with the lower conduction edge in InAs and the higher valence edge in Ag₂BaSnSe₄"}, "standard_errors": {"valence_offset_eV": 0.2, "conduction_offset_eV": 0.2, "interface_dipole_eV": 0.2}, "definitions": {"valence_offset_eV": "The film's valence edge less the substrate's.", "conduction_offset_eV": "The film's conduction edge less the substrate's.", "work_of_separation_J_per_m2": "The energy to part the interface into two relaxed slabs, with the film still strained.", "shortest_distance_across_A": "The shortest distance between an atom of the substrate and one of the film.", "interface_dipole_eV": "How far joining raises the film's levels against the substrate's, from where a common vacuum level puts them.", "standard_errors": "Rough allowances for tied endings, a field in a slab, charge in r²SCAN's bands or a semimetal's gap on the k-mesh. They aren't statistical, and leave out the method's own error."}, "search": ["the learned potential PET-MAD, with D3's dispersion, relaxed 32 placings of 2 pairs of endings, and has a work of separation of 0.78 J/m² for this one", "InAs(111)A is made neutral by a partly filled outer plane, and ends, before relaxing and in 4 cells of its face, in As, In₄ at 2.6 Å", "Ag₂BaSnSe₄ ends, before relaxing and in one cell of its face, in Se₂, Ag₂BaSn at 1.5 Å, Se₂ at 3.0 Å", "Ag₂BaSnSe₄ is chiral, and the search may have laid it in either hand"], "other_endings": ["in the same DFT with InAs ending in In₃, As₄ at 0.9 Å, which ranks 0.39 J/m² behind: valence offset −0.51 eV, conduction offset +0.07 eV, dipole −0.05 eV and work of separation 0.34 J/m², with a bare ionisation energy of 4.50 eV for InAs and Se–In nearest across (its joined cell's furthest atom, of In, moved 0.80 Å)"], "bonding": "shortest distance across 2.50 Å (Ag–As, the film's atom first); contacts within 1.17 times their covalent radii and 0.7 Å of both atoms' shortest: Ag–As 2.3 per nm² at 2.50–2.59 Å, Se–In 3.1 per nm² at 2.54–2.66 Å, Sn–As 0.8 per nm² at 2.58 Å", "structure": {"cell_A": [[8.609, 0.0, 0.0], [0.0, 14.912, 0.0], [0.0, 0.0, 60.48]], "symbols": "As As As In In In In As As As As In In In In As As As As In In In In As As As As In In In In As As As As In In In In As As As As In In In In As As As As In In In In As As As As In In In In As As As As In In In In As As As As In In In In As As As As In In In In As As As As In In In In As As As As In In In In As As As As In In In In As Se Se Ag Ag Ba Sn Se Se Se Se Ag Ag Ba Sn Se Se Se Se Ag Ag Ba Sn Se Se Se Se Ag Ag Ba Sn Se Se Se Se Ag Ag Ba Sn Se Se Se Se Ag Ag Ba Sn Se Se Se Se Ag Ag Ba Sn Se Se Se Se Ag Ag Ba Sn Se Se Se Se Ag Ag Ba Sn Se Se Se Se Ag Ag Ba Sn Se Se Se Se Ag Ag Ba Sn Se Se Se Se Ag Ag Ba Sn Se Se", "substrate_atoms": 112, "positions_from_the_learned_potential_A": [[2.1, 6.25, 7.52], [4.31, 2.42, 7.52], [6.52, 6.24, 7.52], [0.0, 14.43, 8.69], [6.05, 3.96, 8.69], [4.31, 14.91, 8.68], [2.57, 3.97, 8.7], [0.0, 0.02, 11.28], [6.47, 3.71, 11.28], [4.3, 14.91, 11.31], [2.14, 3.71, 11.28], [2.17, 1.23, 12.17], [8.61, 4.98, 12.17], [6.44, 1.23, 12.17], [4.3, 4.97, 12.18], [2.15, 1.24, 14.8], [8.61, 4.97, 14.8], [6.46, 1.24, 14.8], [4.3, 4.97, 14.8], [4.3, 2.49, 15.68], [2.15, 6.21, 15.68], [0.0, 2.49, 15.68], [6.46, 6.21, 15.68], [4.3, 2.49, 18.32], [2.15, 6.21, 18.32], [0.0, 2.49, 18.32], [6.46, 6.21, 18.32], [6.46, 3.73, 19.2], [4.3, 7.46, 19.2], [2.15, 3.73, 19.2], [8.61, 7.46, 19.2], [6.46, 3.73, 21.83], [4.3, 7.46, 21.83], [2.15, 3.73, 21.83], [8.61, 7.46, 21.83], [0.0, 4.97, 22.71], [2.15, 1.24, 22.71], [4.3, 4.97, 22.71], [6.46, 1.24, 22.71], [0.0, 4.97, 25.35], [2.15, 1.24, 25.35], [4.3, 4.97, 25.35], [6.46, 1.24, 25.35], [2.14, 6.22, 26.28], [4.3, 2.49, 26.23], [6.46, 6.2, 26.26], [0.0, 2.5, 26.13], [1.99, 6.29, 28.97], [4.25, 2.55, 28.89], [6.42, 6.17, 28.93], [0.01, 2.57, 28.75], [8.6, 0.05, 29.16], [6.44, 3.66, 29.83], [8.42, 7.69, 29.76], [2.12, 3.79, 29.85], [1.35, 4.04, 32.32], [6.4, 13.7, 7.52], [0.0, 9.87, 7.52], [2.22, 13.7, 7.52], [4.31, 6.98, 8.69], [1.75, 11.42, 8.69], [0.0, 7.45, 8.68], [6.88, 11.43, 8.7], [4.31, 7.47, 11.28], [2.17, 11.17, 11.28], [0.0, 7.45, 11.31], [6.44, 11.17, 11.28], [6.47, 8.69, 12.17], [4.3, 12.44, 12.17], [2.14, 8.69, 12.17], [8.61, 12.43, 12.18], [6.46, 8.7, 14.8], [4.3, 12.43, 14.8], [2.15, 8.7, 14.8], [8.61, 12.43, 14.8], [0.0, 9.94, 15.68], [6.46, 13.67, 15.68], [4.3, 9.94, 15.68], [2.15, 13.67, 15.68], [0.0, 9.94, 18.32], [6.46, 13.67, 18.32], [4.3, 9.94, 18.32], [2.15, 13.67, 18.32], [2.15, 11.18, 19.2], [0.0, 14.91, 19.2], [6.46, 11.18, 19.2], [4.3, 14.91, 19.2], [2.15, 11.18, 21.83], [0.0, 14.91, 21.83], [6.46, 11.18, 21.83], [4.3, 14.91, 21.83], [4.3, 12.43, 22.71], [6.46, 8.7, 22.71], [0.0, 12.43, 22.71], [2.15, 8.7, 22.71], [4.3, 12.43, 25.35], [6.46, 8.7, 25.35], [0.0, 12.43, 25.35], [2.15, 8.7, 25.35], [6.45, 13.65, 26.24], [0.01, 9.94, 25.97], [2.17, 13.67, 26.22], [4.3, 9.95, 26.26], [6.45, 13.53, 28.96], [0.02, 9.98, 28.51], [2.24, 13.7, 28.93], [4.24, 9.93, 28.95], [4.23, 7.4, 29.75], [2.02, 11.18, 29.63], [4.4, 0.09, 29.79], [6.54, 10.91, 29.75], [7.52, 9.46, 31.83], [5.74, 10.93, 52.96], [0.39, 0.59, 52.96], [0.22, 13.4, 51.48], [5.93, 13.03, 51.49], [3.07, 9.48, 51.41], [7.37, 9.49, 51.67], [5.9, 0.41, 50.26], [0.24, 11.1, 50.26], [1.61, 14.76, 49.32], [4.54, 11.67, 49.33], [4.63, 9.48, 47.91], [1.52, 9.51, 47.92], [7.38, 13.22, 47.93], [3.08, 13.21, 47.93], [1.59, 11.71, 46.5], [4.56, 14.72, 46.5], [5.9, 11.02, 45.76], [0.25, 0.5, 45.76], [0.32, 13.21, 44.33], [5.83, 13.23, 44.34], [3.08, 9.49, 44.35], [7.38, 9.49, 44.35], [5.9, 0.53, 42.92], [0.25, 10.99, 42.92], [1.6, 14.75, 42.18], [4.56, 11.69, 42.19], [4.63, 9.48, 40.76], [1.52, 9.51, 40.77], [7.38, 13.22, 40.77], [3.08, 13.21, 40.78], [1.59, 11.71, 39.35], [4.56, 14.72, 39.35], [5.9, 11.02, 38.61], [0.25, 0.5, 38.61], [0.42, 13.26, 37.16], [5.72, 13.19, 37.15], [3.12, 9.51, 37.08], [7.4, 9.51, 37.22], [5.84, 0.54, 35.81], [0.29, 11.03, 35.8], [1.66, 14.6, 34.83], [4.57, 11.73, 34.89], [4.76, 2.28, 33.56], [1.75, 1.9, 33.56], [7.33, 13.28, 33.86], [2.99, 12.99, 33.15], [0.88, 11.14, 32.07], [4.76, 14.86, 32.37], [5.74, 3.47, 52.96], [0.39, 8.04, 52.96], [0.22, 5.94, 51.48], [5.93, 5.58, 51.49], [3.07, 2.03, 51.41], [7.37, 2.03, 51.67], [5.9, 7.87, 50.26], [0.24, 3.65, 50.26], [1.61, 7.3, 49.32], [4.54, 4.21, 49.33], [4.63, 2.02, 47.91], [1.52, 2.05, 47.92], [7.38, 5.76, 47.93], [3.08, 5.76, 47.93], [1.59, 4.26, 46.5], [4.56, 7.27, 46.5], [5.9, 3.56, 45.76], [0.25, 7.96, 45.76], [0.32, 5.75, 44.33], [5.83, 5.78, 44.34], [3.08, 2.03, 44.35], [7.38, 2.03, 44.35], [5.9, 7.98, 42.92], [0.25, 3.54, 42.92], [1.6, 7.29, 42.18], [4.56, 4.23, 42.19], [4.63, 2.02, 40.76], [1.52, 2.05, 40.77], [7.38, 5.76, 40.77], [3.08, 5.76, 40.78], [1.59, 4.26, 39.35], [4.56, 7.27, 39.35], [5.9, 3.56, 38.61], [0.25, 7.96, 38.61], [0.29, 5.74, 37.22], [5.79, 5.78, 37.23], [3.03, 2.01, 37.12], [7.38, 2.04, 37.2], [5.9, 8.01, 35.82], [0.25, 3.54, 35.8], [1.64, 7.14, 35.05], [4.5, 4.37, 35.16], [5.64, 9.74, 33.59], [1.12, 9.16, 33.68], [7.31, 5.72, 33.74], [3.05, 5.63, 33.46], [6.96, 2.95, 32.2], [4.64, 7.41, 32.36]], "relaxed_positions_A": [[2.1, 6.25, 7.52], [4.31, 2.42, 7.52], [6.52, 6.24, 7.52], [0.0, 14.43, 8.69], [6.05, 3.96, 8.69], [4.31, 14.91, 8.68], [2.57, 3.97, 8.7], [0.0, 0.02, 11.28], [6.47, 3.71, 11.28], [4.3, 14.91, 11.31], [2.14, 3.71, 11.28], [2.17, 1.23, 12.17], [8.61, 4.98, 12.17], [6.44, 1.23, 12.17], [4.3, 4.97, 12.18], [2.15, 1.24, 14.8], [8.61, 4.97, 14.8], [6.46, 1.24, 14.8], [4.3, 4.97, 14.8], [4.3, 2.49, 15.68], [2.15, 6.21, 15.68], [0.0, 2.49, 15.68], [6.46, 6.21, 15.68], [4.3, 2.49, 18.32], [2.15, 6.21, 18.32], [0.0, 2.49, 18.32], [6.46, 6.21, 18.32], [6.46, 3.73, 19.2], [4.3, 7.46, 19.2], [2.15, 3.73, 19.2], [8.61, 7.46, 19.2], [6.46, 3.73, 21.83], [4.3, 7.46, 21.83], [2.15, 3.73, 21.83], [8.61, 7.46, 21.83], [0.0, 4.97, 22.71], [2.15, 1.24, 22.71], [4.3, 4.97, 22.71], [6.46, 1.24, 22.71], [0.0, 4.97, 25.35], [2.15, 1.24, 25.35], [4.3, 4.97, 25.35], [6.46, 1.24, 25.35], [2.13, 6.23, 26.31], [4.3, 2.49, 26.24], [6.47, 6.2, 26.28], [0.01, 2.49, 26.16], [1.94, 6.34, 28.97], [4.25, 2.57, 28.88], [6.42, 6.18, 28.93], [0.03, 2.61, 28.76], [8.59, 0.1, 29.26], [6.45, 3.66, 29.83], [8.35, 7.75, 29.89], [2.13, 3.85, 29.86], [1.3, 4.01, 32.3], [6.4, 13.7, 7.52], [0.0, 9.87, 7.52], [2.22, 13.7, 7.52], [4.31, 6.98, 8.69], [1.75, 11.42, 8.69], [0.0, 7.45, 8.68], [6.88, 11.43, 8.7], [4.31, 7.47, 11.28], [2.17, 11.17, 11.28], [0.0, 7.45, 11.31], [6.44, 11.17, 11.28], [6.47, 8.69, 12.17], [4.3, 12.44, 12.17], [2.14, 8.69, 12.17], [8.61, 12.43, 12.18], [6.46, 8.7, 14.8], [4.3, 12.43, 14.8], [2.15, 8.7, 14.8], [8.61, 12.43, 14.8], [0.0, 9.94, 15.68], [6.46, 13.67, 15.68], [4.3, 9.94, 15.68], [2.15, 13.67, 15.68], [0.0, 9.94, 18.32], [6.46, 13.67, 18.32], [4.3, 9.94, 18.32], [2.15, 13.67, 18.32], [2.15, 11.18, 19.2], [0.0, 14.91, 19.2], [6.46, 11.18, 19.2], [4.3, 14.91, 19.2], [2.15, 11.18, 21.83], [0.0, 14.91, 21.83], [6.46, 11.18, 21.83], [4.3, 14.91, 21.83], [4.3, 12.43, 22.71], [6.46, 8.7, 22.71], [0.0, 12.43, 22.71], [2.15, 8.7, 22.71], [4.3, 12.43, 25.35], [6.46, 8.7, 25.35], [0.0, 12.43, 25.35], [2.15, 8.7, 25.35], [6.46, 13.65, 26.27], [0.01, 9.94, 26.05], [2.16, 13.67, 26.21], [4.3, 9.94, 26.29], [6.45, 13.54, 28.99], [0.11, 10.0, 28.6], [2.22, 13.72, 28.88], [4.36, 9.96, 28.96], [4.21, 7.41, 29.73], [2.15, 11.21, 29.67], [4.36, 0.1, 29.73], [6.66, 10.94, 29.89], [7.35, 9.34, 31.91], [5.73, 10.88, 52.93], [0.38, 0.54, 52.93], [0.21, 13.35, 51.45], [5.92, 12.98, 51.46], [3.06, 9.43, 51.38], [7.36, 9.44, 51.64], [5.89, 0.36, 50.23], [0.23, 11.05, 50.23], [1.6, 14.71, 49.29], [4.53, 11.62, 49.3], [4.62, 9.43, 47.88], [1.51, 9.46, 47.89], [7.37, 13.17, 47.9], [3.07, 13.17, 47.9], [1.58, 11.66, 46.47], [4.54, 14.67, 46.47], [5.89, 10.97, 45.73], [0.24, 0.45, 45.73], [0.31, 13.16, 44.3], [5.82, 13.18, 44.31], [3.07, 9.44, 44.32], [7.37, 9.44, 44.32], [5.89, 0.48, 42.89], [0.24, 10.94, 42.89], [1.59, 14.7, 42.16], [4.55, 11.64, 42.16], [4.62, 9.43, 40.73], [1.51, 9.46, 40.74], [7.37, 13.17, 40.75], [3.07, 13.17, 40.75], [1.58, 11.66, 39.32], [4.54, 14.67, 39.32], [5.89, 10.97, 38.58], [0.24, 0.45, 38.58], [0.31, 13.18, 37.2], [5.83, 13.19, 37.18], [3.06, 9.41, 37.09], [7.39, 9.45, 37.2], [5.9, 0.46, 35.75], [0.27, 10.98, 35.79], [1.59, 14.59, 34.84], [4.58, 11.66, 34.91], [4.62, 2.36, 33.53], [1.7, 1.89, 33.58], [7.36, 13.09, 33.74], [3.1, 13.1, 33.38], [1.45, 11.47, 32.22], [4.72, 14.86, 32.34], [5.73, 3.42, 52.93], [0.38, 7.99, 52.93], [0.21, 5.89, 51.45], [5.92, 5.53, 51.46], [3.06, 1.98, 51.38], [7.36, 1.98, 51.64], [5.89, 7.82, 50.23], [0.23, 3.6, 50.23], [1.6, 7.25, 49.29], [4.53, 4.16, 49.3], [4.62, 1.97, 47.88], [1.51, 2.0, 47.89], [7.37, 5.71, 47.9], [3.07, 5.71, 47.9], [1.58, 4.21, 46.47], [4.54, 7.22, 46.47], [5.89, 3.51, 45.73], [0.24, 7.91, 45.73], [0.31, 5.7, 44.3], [5.82, 5.73, 44.31], [3.07, 1.98, 44.32], [7.37, 1.98, 44.32], [5.89, 7.93, 42.89], [0.24, 3.49, 42.89], [1.59, 7.24, 42.16], [4.55, 4.18, 42.16], [4.62, 1.97, 40.73], [1.51, 2.0, 40.74], [7.37, 5.71, 40.75], [3.07, 5.71, 40.75], [1.58, 4.21, 39.32], [4.54, 7.22, 39.32], [5.89, 3.51, 38.58], [0.24, 7.91, 38.58], [0.29, 5.72, 37.15], [5.8, 5.74, 37.22], [3.06, 1.98, 37.14], [7.36, 1.98, 37.17], [5.88, 7.95, 35.82], [0.25, 3.48, 35.79], [1.51, 7.21, 34.95], [4.38, 4.37, 35.18], [5.39, 9.58, 33.59], [0.74, 9.18, 33.51], [7.25, 5.64, 33.73], [2.93, 5.64, 33.47], [6.85, 2.79, 32.17], [4.58, 7.28, 32.34]], "largest_force_eV_per_A": 0.072}, "notes_on_the_results": {"warnings": ["The slab of InAs carries a field, by which its levels are put 0.15 eV lower at the interface than in its middle. The values are less sure for that.", "InAs's bare levels, and so the dipole, are those of its partly filled plane, and may be far from a real surface's. So may the line-up, where the crystals hardly bond.", "r²SCAN all but closes InAs's gap, so its edges are less sure.", "In r²SCAN's narrower gaps the two crystals' bands overlap, so charge that passes between them may make the offsets too small.", "The joined cell has rearranged, moving an atom of As in InAs by 2.1 Å and an atom of Se in Ag₂BaSnSe₄ by 3.6 Å, and another search could end elsewhere.", "The crystals have begun to react or mix, and the values include that. These atoms have lost at least half of their shortest bonds to their own crystal, and are bonded to the other: 1 Se of Ag₂BaSnSe₄ (from Sn to In).", "Alone, the slab of InAs has rearranged, moving an atom of As by 2.6 Å. Its bare levels are that slab's, and the work is measured against it."]}, "run_times": ["structure search with the learned potential PET-MAD and D3 (208 atoms): 759 s on 16 vCPUs (AMD EPYC).", "r²SCAN+rVV10 potentials and edges of a bulk crystal in our DFT code, 2 runs (2 to 8 atoms): 4 to 8 s each on 16 vCPUs (AMD EPYC).", "HSE06 band edges of a bulk crystal in our DFT code, 2 runs (2 to 8 atoms): 6 to 16 s each on 16 vCPUs (AMD EPYC).", "r²SCAN+rVV10 relaxation of a slab in our DFT code, 5 runs (96 to 208 atoms): 86 to 1,631 s each on 16 vCPUs (AMD EPYC).", "r²SCAN+rVV10 single point of a slab in our DFT code, 2 runs (208 atoms): 307 to 361 s each on 60 vCPUs (AMD EPYC, Intel Xeon).", "r²SCAN+rVV10 single point of a slab in our DFT code, 3 runs (96 to 112 atoms): 189 to 234 s each on 16 vCPUs (AMD EPYC, Intel Xeon)."]}